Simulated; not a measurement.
{"material": "F-43m CdSe(111)A on R-3m Al₄C₃(0001)", "family": "junctions of semiconductors and insulators", "design": {"substrate": "Al4C3", "film": "CdSe F-43m", "fit": 1}, "method": "One abrupt interface between two stoichiometric slabs in vacuum, at 0 K, with the film strained to the substrate. Indices are on the axes of each space group's standard setting. Each crystal was relaxed beforehand in r²SCAN+rVV10 in VASP. The learned potential PET-MAD ranked its faces and endings, and with D3 chose the arrangement, and but for magnetic metals and some other magnets set the film's thinning and inner displacements and each slab's far face, which DFT holds as they are. r²SCAN+rVV10 in our DFT code (PAW, 480 eV, dipole correction) relaxed up to 6 Å on each side of the interface, and the same atoms of each slab alone, for up to three pairs of endings. The values are those of the pair with the highest work of separation less the cost of its two cuts, which is the potential's. A further search with PET-MAD and D3 then tried CdSe(111)A with a further neutral ending. Its best pair of endings was relaxed in the same way, with its next if that was within 0.5 J/m², unless the potential put them over 1.5 J/m² behind the first search's best. They're ranked against single points of the first search's leading pair on that build, whose relaxed bare substrate they use where they share it. In that ranking the cuts' costs are from the bare slabs' DFT energies. Any lead of under 0.4 J/m² then counts as a tie, as does one against a further pair that rests on the cost of a slab whose two faces are unlike. Band edges are those of the unstrained bulk crystals in HSE06, plus any spin–orbit shift, lined up by the atoms' potentials in each slab's middle, and followed to the interface along any field there. The spin–orbit shifts of CdSe are from r²SCAN in VASP.", "check_against_measurements": {"summary": "The valence offsets were compared with published measurements on 103 pairs, whatever face was measured, and the conduction offsets on 40, many of them derived from measured gaps. They were 0.91 and 0.93 eV off (root mean square). Half of the valence offsets were within 0.38 eV, but 19 missed by over 1 eV, and the worst by 3.9 eV. Sorted afterwards, those with a face that is said to be made neutral by a partly filled plane, or with a warning of a field, did no better than predicting no change, and those with a gap of over 6 eV were about 1.2 eV off. The work and the dipole are unchecked. About a fifth of the library was added after this comparison: most of its magnets, ordered alloys and semimetals, every crystal of over 24 atoms, and those with Pr, Nd or a noble gas.", "properties": {"valence offset": {"bar": "missed, with a mean error in a change of 0.92 eV, against a bar of 0.35 and 1.76 for predicting no change", "least_change_taken_as_resolved": "0.95 eV"}, "conduction offset": {"bar": "missed, with a mean error in a change of 0.70 eV, against a bar of 0.35 and 1.42 for predicting no change", "least_change_taken_as_resolved": "0.95 eV"}}}, "known_limit": "Our DFT code often warns that a k-mesh, which is shifted off Γ, lacks the crystal's symmetry. For 107 bulk crystals with that warning, the HSE06 gaps were within 0.1 eV of VASP's. Its effect on the slabs is untested.", "warnings": ["Nothing tests how far the two crystals would react in time, or whether this interface could be grown. Other faces, endings or oxygen contents can give very different values."], "caution": "Some of these results are doubtful; see the notes after them.", "substrate": {"formula": "Al4C3", "space_group": "R-3m", "lattice_lengths_A": [3.33, 3.33, 24.898], "face": "(0001)", "cells_in_the_ending": 1, "outer_planes_before_relaxing": "Al, C at 0.3 Å, Al at 2.2 Å", "on_the_relaxed_bare_face": "each element's outermost atom lies at a depth of 0.0 Å for Al and 0.2 Å for C", "hse06_gap_eV": 2.14, "r2scan_rvv10_gap_without_spin_orbit_coupling_eV": 1.68, "spin_orbit_coupling_included": false, "bare_ionisation_energy_eV": 4.64, "bare_electron_affinity_eV": 2.5}, "film": {"formula": "CdSe", "space_group": "F-43m", "lattice_lengths_A": [6.111, 6.111, 6.111], "face": "(111)A", "cells_in_the_ending": 4, "outer_planes_before_relaxing": "Cd₃, Se₄ at 0.9 Å", "on_the_relaxed_bare_face": "each element's outermost atom lies at a depth of 0.0 Å for Cd and 0.0 Å for Se", "note": "The lattice lengths are the unstrained crystal's, and the bare levels the strained film's.", "hse06_gap_eV": 1.39, "r2scan_rvv10_gap_without_spin_orbit_coupling_eV": 1.02, "spin_orbit_coupling_included": true, "bare_ionisation_energy_eV": 5.59, "bare_electron_affinity_eV": 4.2}, "fit": "4 cells of CdSe(111)A on 7 of Al₄C₃(0001), with [01-1] along [41-50], in 67.2 Å² and 203 atoms; the film is strained by +2.0% and +2.0% in the plane and −1.7% along its normal", "values": {"valence_offset_eV": -0.25, "conduction_offset_eV": -1.0, "work_of_separation_J_per_m2": 0.53, "shortest_distance_across_A": 2.71, "interface_dipole_eV": 0.71, "alignment": "staggered (type II), with the lower conduction edge in CdSe and the higher valence edge in Al₄C₃"}, "standard_errors": {}, "definitions": {"valence_offset_eV": "The film's valence edge less the substrate's.", "conduction_offset_eV": "The film's conduction edge less the substrate's.", "work_of_separation_J_per_m2": "The energy to part the interface into two relaxed slabs, with the film still strained.", "shortest_distance_across_A": "The shortest distance between an atom of the substrate and one of the film.", "interface_dipole_eV": "How far joining raises the film's levels against the substrate's, from where a common vacuum level puts them."}, "search": ["the learned potential PET-MAD, with D3's dispersion, relaxed 32 placings in its first search and 32 more in its further one, and has a work of separation of 0.54 J/m² for the reported placing", "Al₄C₃ ends, before relaxing and in one cell of its face, in Al, C at 0.3 Å, Al at 2.2 Å", "CdSe(111)A is made neutral by a partly filled outer plane, and ends, before relaxing and in 4 cells of its face, in Cd₃, Se₄ at 0.9 Å"], "other_endings": ["in the same functional, on the earlier build, with CdSe ending in Se, Cd₄ at 2.6 Å, which ranks 0.49 J/m² behind: valence offset −0.60 eV, conduction offset −1.36 eV, dipole +0.89 eV and work of separation 0.16 J/m², with a bare ionisation energy of 6.15 eV for CdSe and Se–C nearest across (its joined cell's furthest atom, of Se, moved 2.72 Å; less sure, for charge in r²SCAN's own bands, a rearranged joined cell and a rearranged bare slab)"], "bonding": "shortest distance across 2.71 Å (Cd–C, the film's atom first); contacts within 1.17 times their covalent radii and 0.7 Å of both atoms' shortest: Cd–Al 8.9 per nm² at 3.03–3.07 Å", "structure": {"cell_A": [[-1.665, 8.653, 0.0], [-6.661, -5.768, 0.0], [0.0, 0.0, 61.44]], "symbols": "Al C Al C Al C Al Al C Al C Al C Al Al C Al C Al C Al Al C Al C Al C Al Al C Al C Al C Al Al C Al C Al C Al Al C Al C Al C Al Al C Al C Al C Al Al C Al C Al C Al Al C Al C Al C Al Al C Al C Al C Al Al C Al C Al C Al Al C Al C Al C Al Al C Al C Al C Al Al C Al C Al C Al Al C Al C Al C Al Al C Al C Al C Al Al C Al C Al C Al Al C Al C Al C Al Al C Al C Al C Al Al C Al C Al C Al Cd Se Se Se Se Cd Cd Cd Cd Se Se Se Se Cd Cd Cd Cd Se Se Se Se Cd Cd Cd Cd Se Se Se Se Cd Cd Cd Cd Se Se Se Se Cd Cd Cd Cd Se Se Se Se Cd Cd Cd Cd Se Se Se Se Cd Cd Cd", "substrate_atoms": 147, "positions_from_the_learned_potential_A": [[-5.0, -0.97, 6.89], [-5.0, -2.89, 7.12], [-4.99, -2.89, 9.06], [-5.0, -0.96, 10.07], [-3.33, -1.93, 11.05], [-3.33, -1.92, 12.96], [-5.0, -0.96, 13.3], [-3.33, -1.92, 15.12], [-5.0, -0.96, 15.45], [-5.0, -0.96, 17.37], [-3.33, -1.92, 18.36], [-3.33, -0.0, 19.35], [-3.33, -0.0, 21.26], [-3.33, -1.92, 21.6], [-3.33, 5.77, 23.42], [-3.33, -1.92, 23.75], [-3.32, -1.94, 25.66], [-4.99, -2.9, 26.68], [-4.97, -0.97, 27.61], [-4.98, -0.94, 29.53], [-6.66, -0.05, 29.72], [-6.66, 1.92, 6.89], [-6.66, -0.01, 7.12], [-6.66, -0.0, 9.06], [-6.66, 1.92, 10.07], [-4.99, 0.96, 11.05], [-5.0, 0.96, 12.96], [-6.66, 1.92, 13.3], [-5.0, 0.96, 15.12], [-6.66, 1.92, 15.45], [-6.66, 1.92, 17.37], [-5.0, 0.96, 18.36], [-5.0, 2.88, 19.35], [-5.0, 2.88, 21.26], [-5.0, 0.96, 21.6], [-3.33, 0.0, 23.42], [-5.0, 0.96, 23.75], [-5.02, 0.96, 25.66], [-6.66, 0.02, 26.64], [-6.7, 1.94, 27.7], [-6.72, 1.92, 29.7], [-0.09, 0.04, 29.97], [-3.33, 1.92, 6.89], [-3.33, -0.01, 7.12], [-3.33, -0.0, 9.06], [-3.33, 1.92, 10.07], [-1.66, 0.96, 11.05], [-1.67, 0.96, 12.96], [-3.33, 1.92, 13.3], [-1.67, 0.96, 15.12], [-3.33, 1.92, 15.45], [-3.33, 1.92, 17.37], [-1.67, 0.96, 18.36], [-1.67, 2.88, 19.35], [-1.67, 2.88, 21.26], [-1.67, 0.96, 21.6], [-0.0, 0.0, 23.42], [-1.67, 0.96, 23.75], [-1.66, 0.98, 25.66], [-3.33, 0.0, 26.61], [-3.36, 1.91, 27.61], [-3.33, 1.91, 29.53], [-4.98, 2.8, 29.97], [-5.0, 4.8, 6.89], [-5.0, 2.88, 7.12], [-4.99, 2.88, 9.06], [-5.0, 4.8, 10.07], [-3.33, 3.84, 11.05], [-3.33, 3.85, 12.96], [-5.0, 4.81, 13.3], [-3.33, 3.85, 15.12], [-5.0, 4.81, 15.45], [-5.0, 4.81, 17.37], [-3.33, 3.85, 18.36], [-3.33, 5.77, 19.35], [-3.33, 5.77, 21.26], [-3.33, 3.85, 21.6], [-1.67, 2.88, 23.42], [-3.33, 3.85, 23.75], [-3.35, 3.86, 25.66], [-5.02, 2.89, 26.68], [-5.0, 4.77, 27.7], [-4.96, 4.77, 29.7], [-4.93, -2.82, 29.97], [-6.66, -3.85, 6.89], [-1.67, 8.65, 7.12], [-8.32, 2.88, 9.06], [-6.66, -3.85, 10.07], [-6.66, 3.84, 11.05], [-6.66, 3.85, 12.96], [-6.66, -3.85, 13.3], [-6.66, 3.85, 15.12], [-6.66, -3.85, 15.45], [-6.66, -3.85, 17.37], [-6.66, 3.85, 18.36], [-5.0, -2.88, 19.35], [-5.0, -2.88, 21.26], [-6.66, 3.85, 21.6], [-5.0, 2.88, 23.42], [-6.66, 3.85, 23.75], [-6.66, 3.85, 25.67], [-6.65, -5.74, 26.67], [-6.63, -3.82, 27.7], [-6.64, -3.78, 29.7], [-1.72, 2.92, 29.73], [-1.67, 4.8, 6.89], [-1.67, 2.88, 7.12], [-1.66, 2.88, 9.06], [-1.67, 4.8, 10.07], [-6.66, -1.93, 11.05], [-6.66, -1.92, 12.96], [-1.67, 4.81, 13.3], [-6.66, -1.92, 15.12], [-1.67, 4.81, 15.45], [-1.67, 4.81, 17.37], [-6.66, -1.92, 18.36], [-6.66, -0.0, 19.35], [-6.66, -0.0, 21.26], [-6.66, -1.92, 21.6], [-5.0, -2.88, 23.42], [-6.66, -1.92, 23.75], [-6.66, -1.94, 25.66], [-1.66, 2.88, 26.64], [-1.67, 4.81, 27.56], [-1.67, 4.81, 29.47], [-3.29, 5.8, 29.73], [-1.67, -0.97, 6.89], [-3.33, 5.76, 7.12], [-3.33, 5.76, 9.06], [-1.67, -0.96, 10.07], [-1.66, 6.73, 11.05], [-1.67, 6.73, 12.96], [-1.67, -0.96, 13.3], [-1.67, 6.73, 15.12], [-1.67, -0.96, 15.45], [-1.67, -0.96, 17.37], [-1.67, 6.73, 18.36], [-0.0, -0.0, 19.35], [-0.0, -0.0, 21.26], [-1.67, 6.73, 21.6], [-6.66, 0.0, 23.42], [-1.67, 6.73, 23.75], [-1.65, 6.75, 25.66], [-3.35, 5.77, 26.64], [-1.67, -0.93, 27.61], [-1.69, -0.94, 29.53], [-3.33, 0.01, 29.82], [-5.84, -0.48, 54.55], [-4.25, -2.31, 53.56], [-1.57, 4.83, 53.57], [-0.85, 0.48, 53.78], [-5.05, 1.82, 53.58], [-3.14, 0.05, 52.64], [-7.65, 1.6, 52.65], [-6.74, -3.08, 52.64], [-4.18, 4.33, 52.96], [-3.35, 0.01, 50.02], [-7.52, 1.45, 50.02], [-6.69, -2.88, 50.02], [-4.19, 4.33, 50.24], [-2.52, 2.41, 49.27], [-6.69, 3.85, 49.27], [-5.85, -0.48, 49.27], [-3.36, 6.74, 49.27], [-2.52, 2.41, 46.62], [-6.69, 3.85, 46.62], [-5.85, -0.47, 46.62], [-3.36, 6.74, 46.62], [-1.69, 4.81, 45.8], [-4.19, -2.4, 45.8], [-5.02, 1.93, 45.8], [-0.86, 0.49, 45.8], [-1.69, 4.81, 43.15], [-4.19, -2.4, 43.15], [-5.02, 1.93, 43.15], [-0.86, 0.49, 43.15], [-7.52, 1.45, 42.34], [-3.36, 0.01, 42.34], [-4.19, 4.33, 42.34], [-6.69, -2.88, 42.34], [-7.52, 1.45, 39.68], [-3.36, 0.01, 39.68], [-4.19, 4.33, 39.68], [-6.69, -2.88, 39.68], [-6.69, 3.85, 38.87], [-2.52, 2.41, 38.87], [-3.36, 6.74, 38.87], [-5.85, -0.48, 38.87], [-6.68, 3.86, 36.2], [-2.44, 2.37, 36.22], [-3.42, 6.69, 36.21], [-5.85, -0.38, 36.21], [-4.28, -2.36, 35.39], [-1.68, 4.82, 35.49], [-0.82, 0.39, 35.39], [-4.94, 2.0, 35.39], [-4.4, -2.15, 32.73], [-1.68, 4.81, 32.85], [-0.95, 0.17, 32.73], [-4.69, 2.01, 32.73], [-7.19, 1.49, 32.33], [-6.79, -3.17, 32.33], [-4.36, 4.59, 32.33]], "relaxed_positions_A": [[-5.0, -0.97, 6.89], [-5.0, -2.89, 7.12], [-4.99, -2.89, 9.06], [-5.0, -0.96, 10.07], [-3.33, -1.93, 11.05], [-3.33, -1.92, 12.96], [-5.0, -0.96, 13.3], [-3.33, -1.92, 15.12], [-5.0, -0.96, 15.45], [-5.0, -0.96, 17.37], [-3.33, -1.92, 18.36], [-3.33, 0.0, 19.35], [-3.33, 0.0, 21.26], [-3.33, -1.92, 21.6], [-3.33, 5.77, 23.42], [-3.33, -1.92, 23.75], [-3.32, -1.94, 25.66], [-4.99, -2.9, 26.68], [-4.97, -0.96, 27.63], [-4.98, -0.94, 29.54], [-6.67, -0.05, 29.76], [-6.66, 1.92, 6.89], [-6.66, -0.01, 7.12], [-6.66, -0.0, 9.06], [-6.66, 1.92, 10.07], [-4.99, 0.96, 11.05], [-5.0, 0.96, 12.96], [-6.66, 1.92, 13.3], [-5.0, 0.96, 15.12], [-6.66, 1.92, 15.45], [-6.66, 1.92, 17.37], [-5.0, 0.96, 18.36], [-5.0, 2.88, 19.35], [-5.0, 2.88, 21.26], [-5.0, 0.96, 21.6], [-3.33, 0.0, 23.42], [-5.0, 0.96, 23.75], [-5.02, 0.96, 25.66], [-6.66, 0.02, 26.64], [-6.7, 1.94, 27.71], [-6.72, 1.91, 29.69], [-0.09, 0.03, 29.95], [-3.33, 1.92, 6.89], [-3.33, -0.01, 7.12], [-3.33, -0.0, 9.06], [-3.33, 1.92, 10.07], [-1.66, 0.96, 11.05], [-1.67, 0.96, 12.96], [-3.33, 1.92, 13.3], [-1.67, 0.96, 15.12], [-3.33, 1.92, 15.45], [-3.33, 1.92, 17.37], [-1.67, 0.96, 18.36], [-1.67, 2.88, 19.35], [-1.67, 2.88, 21.26], [-1.67, 0.96, 21.6], [0.0, 0.0, 23.42], [-1.67, 0.96, 23.75], [-1.66, 0.98, 25.66], [-3.33, 0.0, 26.62], [-3.35, 1.9, 27.63], [-3.33, 1.91, 29.54], [-4.98, 2.8, 29.95], [-5.0, 4.8, 6.89], [-5.0, 2.88, 7.12], [-4.99, 2.88, 9.06], [-5.0, 4.8, 10.07], [-3.33, 3.84, 11.05], [-3.33, 3.85, 12.96], [-5.0, 4.81, 13.3], [-3.33, 3.85, 15.12], [-5.0, 4.81, 15.45], [-5.0, 4.81, 17.37], [-3.33, 3.85, 18.36], [-3.33, 5.77, 19.35], [-3.33, 5.77, 21.26], [-3.33, 3.85, 21.6], [-1.67, 2.88, 23.42], [-3.33, 3.85, 23.75], [-3.35, 3.85, 25.66], [-5.02, 2.89, 26.68], [-4.99, 4.77, 27.71], [-4.96, 4.77, 29.7], [-4.93, -2.82, 29.95], [-6.66, -3.85, 6.89], [-1.67, 8.65, 7.12], [-8.32, 2.88, 9.06], [-6.66, -3.85, 10.07], [-6.66, 3.84, 11.05], [-6.66, 3.85, 12.96], [-6.66, -3.85, 13.3], [-6.66, 3.85, 15.12], [-6.66, -3.85, 15.45], [-6.66, -3.85, 17.37], [-6.66, 3.85, 18.36], [-5.0, -2.88, 19.35], [-5.0, -2.88, 21.26], [-6.66, 3.85, 21.6], [-5.0, 2.88, 23.42], [-6.66, 3.85, 23.75], [-6.66, 3.85, 25.68], [-6.65, -5.75, 26.68], [-6.64, -3.82, 27.71], [-6.65, -3.79, 29.69], [-1.72, 2.92, 29.76], [-1.67, 4.8, 6.89], [-1.67, 2.88, 7.12], [-1.66, 2.88, 9.06], [-1.67, 4.8, 10.07], [-6.66, -1.93, 11.05], [-6.66, -1.92, 12.96], [-1.67, 4.81, 13.3], [-6.66, -1.92, 15.12], [-1.67, 4.81, 15.45], [-1.67, 4.81, 17.37], [-6.66, -1.92, 18.36], [-6.66, 0.0, 19.35], [-6.66, 0.0, 21.26], [-6.66, -1.92, 21.6], [-5.0, -2.88, 23.42], [-6.66, -1.92, 23.75], [-6.66, -1.94, 25.66], [-1.65, 2.88, 26.64], [-1.67, 4.81, 27.57], [-1.67, 4.81, 29.46], [-3.28, 5.8, 29.76], [-1.67, -0.97, 6.89], [-3.33, 5.76, 7.12], [-3.33, 5.76, 9.06], [-1.67, -0.96, 10.07], [-1.66, 6.73, 11.05], [-1.67, 6.73, 12.96], [-1.67, -0.96, 13.3], [-1.67, 6.73, 15.12], [-1.67, -0.96, 15.45], [-1.67, -0.96, 17.37], [-1.67, 6.73, 18.36], [0.0, 0.0, 19.35], [0.0, 0.0, 21.26], [-1.67, 6.73, 21.6], [-6.66, 0.0, 23.42], [-1.67, 6.73, 23.75], [-1.65, 6.75, 25.66], [-3.35, 5.77, 26.64], [-1.68, -0.93, 27.63], [-1.69, -0.95, 29.54], [-3.33, 0.0, 29.87], [-5.83, -0.48, 54.57], [-4.25, -2.32, 53.58], [-1.56, 4.83, 53.59], [-0.85, 0.48, 53.8], [-5.05, 1.81, 53.6], [-3.13, 0.05, 52.66], [-7.65, 1.6, 52.67], [-6.74, -3.09, 52.66], [-4.17, 4.33, 52.98], [-3.35, 0.0, 50.04], [-7.52, 1.45, 50.04], [-6.68, -2.89, 50.04], [-4.18, 4.33, 50.26], [-2.52, 2.4, 49.29], [-6.68, 3.85, 49.29], [-5.85, -0.48, 49.29], [-3.35, 6.73, 49.29], [-2.52, 2.41, 46.64], [-6.68, 3.85, 46.64], [-5.85, -0.48, 46.64], [-3.35, 6.73, 46.64], [-1.69, 4.81, 45.82], [-4.18, -2.4, 45.82], [-5.02, 1.92, 45.82], [-0.85, 0.48, 45.82], [-1.69, 4.81, 43.17], [-4.18, -2.4, 43.17], [-5.02, 1.92, 43.17], [-0.85, 0.48, 43.17], [-7.51, 1.44, 42.35], [-3.35, 0.0, 42.35], [-4.18, 4.33, 42.35], [-6.68, -2.88, 42.35], [-7.51, 1.44, 39.7], [-3.35, 0.0, 39.7], [-4.18, 4.33, 39.7], [-6.68, -2.88, 39.7], [-6.68, 3.85, 38.89], [-2.52, 2.4, 38.89], [-3.35, 6.73, 38.89], [-5.85, -0.48, 38.89], [-6.68, 3.86, 36.24], [-2.44, 2.38, 36.24], [-3.41, 6.69, 36.24], [-5.86, -0.39, 36.24], [-4.27, -2.37, 35.42], [-1.68, 4.81, 35.46], [-0.83, 0.39, 35.42], [-4.94, 2.0, 35.42], [-4.38, -2.13, 32.78], [-1.68, 4.82, 32.8], [-0.95, 0.18, 32.77], [-4.68, 1.99, 32.78], [-7.19, 1.52, 32.34], [-6.77, -3.18, 32.34], [-4.39, 4.58, 32.33]], "largest_force_eV_per_A": 0.026}, "notes_on_the_results": {"warnings": ["CdSe's bare levels, and so the dipole, are those of its partly filled plane, and may be far from a real surface's. So may the line-up, where the crystals hardly bond.", "The comparison with measurements was made on an earlier build than this pair's runs, and wasn't repeated on theirs."]}, "run_times": ["structure search with the learned potential PET-MAD and D3 (203 atoms): 467 s on 16 vCPUs (AMD EPYC).", "r²SCAN+rVV10 potentials and edges of a bulk crystal in our DFT code, 2 runs (2 to 7 atoms): 5 to 6 s each on 16 vCPUs (AMD EPYC, Intel Xeon).", "HSE06 band edges of a bulk crystal in our DFT code, 2 runs (2 to 7 atoms): 11 to 17 s each on 16 vCPUs (AMD EPYC, Intel Xeon).", "r²SCAN+rVV10 relaxation of a slab in our DFT code, 4 runs (56 to 203 atoms): 32 to 1,546 s each on 16 vCPUs (AMD EPYC).", "r²SCAN+rVV10 single point of a slab in our DFT code, 3 runs (56 to 203 atoms): 71 to 522 s each on 16 vCPUs (AMD EPYC, Intel Xeon).", "structure search with the learned potential PET-MAD and D3 (203 atoms): 409 s on 16 vCPUs (AMD EPYC).", "r²SCAN+rVV10 single point of a slab in our DFT code, 2 runs (203 atoms): 297 to 374 s each on 16 vCPUs (Intel Xeon).", "r²SCAN+rVV10 single point of a slab in our DFT code, 3 runs (56 to 147 atoms): 98 to 142 s each on 8 vCPUs (AMD EPYC, Intel Xeon).", "potentials and band edges of a bulk crystal in our DFT code, in r²SCAN+rVV10, 2 runs (2 to 7 atoms): 4 to 5 s each on 16 vCPUs (AMD EPYC, Intel Xeon).", "r²SCAN+rVV10 relaxation of a slab in our DFT code (203 atoms): 202 s on 16 vCPUs (Intel Xeon).", "r²SCAN+rVV10 relaxation of a slab in our DFT code (56 atoms): 34 s on 8 vCPUs (AMD EPYC).", "energies of bare slabs, with their faces cut and relaxed, in the learned potential PET-MAD with D3 (56 atoms): 70 s on 4 vCPUs (AMD EPYC).", "HSE06 band edges of Al₄C₃, at listed points and over the zone, in our DFT code (7 atoms): 10 s on 16 vCPUs (AMD EPYC).", "HSE06 band edges of CdSe, at listed points and over the zone, in our DFT code (2 atoms): 10 s on 16 vCPUs (AMD EPYC)."]}